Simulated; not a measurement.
{"formula": "Fr5HI4", "space_group": "I4", "property": "orbital make-up of the electronic states", "method": {"name": "r²SCAN+rVV10, with Löwdin's projections of the states", "program": "our DFT code", "known_error": "In our tests on 61 crystals, our DFT code and VASP agreed within 0.05 eV on a centre and 1 point on a share nine times in ten, but another choice of orbitals often changes a share by 10 to 60% of itself, and typically moves a centre by 0.1 eV, or by 0.3 for an early metal's d and 0.7 for a metal's p."}, "notes": ["Our DFT code projects the states on free atoms' orbitals, made orthogonal by Löwdin's method, and our own script averages over energy, so counts and shares are approximate.", "A shell's centre is the mean energy of the middle 80% of its filled states, over all its element's atoms, and its marks are the means around their 10% and 90% points. Its count includes its share of the bonds, so a formally empty shell has one too.", "Energies are from the valence-band top, and states are counted down to −12 eV, or −17 for I 5p. A shell may have gaps between its marks, so its centre is a mean and needn't be a level. Weight in a distant band can pull a mark far out, and the centre too.", "The shares of the highest filled and the lowest empty state are means over any states that are degenerate with them. Those within 0.3 eV can differ, since a flatter band nearby can outweigh that state.", "These states are calculated without spin–orbit coupling, which would split I 5p.", "The remaining notes are on the crystal's structure and ground state.", "Nearly all the compounds of Fr from which the hull is built are copies of like elements' compounds, so a missing competing phase is likelier than usual.", "The gap in r²SCAN+rVV10 is typically 20 to 30% too narrow, by our tests."], "caution": "Some of these results are doubtful; see the notes after them.", "values": {"filled_shells": {"H 1s": {"electrons_per_atom": 1.6, "centre_eV": -0.09, "lower_mark_eV": -0.3, "upper_mark_eV": 0.0}, "I 5p": {"electrons_per_atom": 5.7, "centre_eV": -1.62, "lower_mark_eV": -2.0, "upper_mark_eV": -1.4}}, "shares_within_0.3_eV_of_the_valence_band_top_percent": {"H 1s": 78, "I 5p": 3, "the rest": 19}, "shares_within_0.3_eV_of_the_conduction_band_bottom_percent": {"H 1s": 11, "I 5p": 2, "the rest": 87}, "shares_of_the_highest_filled_state_percent": {"H 1s": 82, "I 5p": 3, "the rest": 15}, "shares_of_the_lowest_empty_state_percent": {"H 1s": 15, "the rest": 85}}, "structure": {"cell": {"a": 11.904, "c": 7.716}, "sites": [["Fr", "2a", 0, 0, 0], ["Fr", "8c", 0.0929, 0.2668, 0.4486], ["H", "2a", 0, 0, 0.4136], ["I", "8c", 0.0856, 0.3058, 0.947]], "relaxed_in": "r²SCAN+rVV10", "starting_structure": "a guess, made by putting other elements into another crystal's structure, with its cell estimated from like compounds, by learned potentials and a fit to DFT's volumes"}, "ground_state": {"method": "r²SCAN+rVV10", "program": "our DFT code", "energy_above_hull_meV_per_atom": 72, "magnetic_order": "none"}, "notes_on_the_results": {"notes": ["The rest of the states lies in shells that aren't named, such as most elements' outer s, or in no orbital, as between the atoms. At the conduction-band bottom it is so large that the named shells are a poor description. Most metals' empty p shells aren't projected on, so their neighbours' counts and shares take in part of that weight."]}, "run_times": {"this_property": ["Our DFT code, r²SCAN+rVV10 single point with density of states (10 atoms, 4×4×4 k-mesh, 9×9×9 k-mesh for the density of states): 3.3 min on 16 vCPUs (Intel Xeon)."]}}